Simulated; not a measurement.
{"property": "how strain changes a point defect's energies", "host": "wurtzite ZnO", "formula": "ZnO", "defect": "Co on a site of Zn", "symbol": "Co_Zn", "method": "Plane-wave PAW DFT, in a supercell of 300 sites with one k-point at Γ, Gaussian smearing of 0.01 eV and no symmetry, at 0 K and without vibrations, dispersion or spin–orbit coupling. Each charge starts from its own lowest site, structure and spin, which a search of many sites, rebonded shapes and random moves had found in r²SCAN and HSE06, without strain. HSE06 relaxed the atoms to 0.005 eV/Å without strain, and to 0.01 at each strain of the series. DD-r²SCAN and r²SCAN each moved the atoms again, without strain. Each method has its own lattice and elastic constants, and its cutoff's middle is 510 eV in HSE06, 570 eV in DD-r²SCAN and 570 eV in r²SCAN. DD-r²SCAN is a dielectric-dependent global hybrid on r²SCAN, whose 23.1% of exact exchange is the inverse of r²SCAN's optical permittivity. Each relaxed cell was searched for lower electronic states, with an open shell's net spin held. A strained one starts from the unstrained structure and magnetic order, so another form may come lower under strain. Dipoles come from the stress less the perfect supercell's, averaged over the defect's own symmetry. Charged formation energies have Kumagai and Oba's correction, with r²SCAN's static permittivity and its slope in the strain. Their dipoles take the band edge's own slope, in place of the program's estimated offset.", "known_error": "Against measurements, and as a share of their mean size, HSE06 missed the volumes of 12 dopants in Si, Ge, GaAs and diamond by 20% on average, the pressure shifts of 16 levels in Si, Ge, GaAs and InP by 19%, and the traceless dipoles of 6 defects in Si and diamond by 26%, with every clear sign right. Most of those levels' shifts are largely the band's own. No other host was checked, and so no oxide or nitride.", "definitions": "Strain and stress are positive in tension. The conventional cell's a lies along x and its b in the plane of x and y, and tensors are listed as xx, yy, zz, yz, xz and xy. The elastic dipole is minus the formation energy's slope in the strain, with the atoms' chemical potentials fixed. The relaxation volume is that energy's slope in the pressure, where 1 Å³ is 6.24 meV/GPa. It's the crystal's change of volume at a fixed number of sites. An atom's listed neighbours are only its nearest, and may leave out bonds that are over about a tenth longer. A charged defect's values depend on where its electrons go, and have the Fermi level tied to the valence band's top unless they name the conduction band. Where a strain splits either edge, dipoles and slopes take its mean, while the series takes the highest valence state and the lowest conduction one. Under biaxial strain the crystal is a film on the named plane with a free face, and under uniaxial stress a bar along the named direction with free sides, both by linear elasticity. Slopes are for the printed orientation under each equivalent plane or direction. The series takes at each sign the one that lowers the energy most, as if the defect could turn. Each charge is oriented and turned by itself, so the difference of two charges' printed slopes needn't be a level's. The values hold only for the printed form and its copies under the host's symmetry. Any form on an unlike site or along an unlike bond (basal instead of along c, or the reverse) wasn't strained, though it can lie close in energy and have slopes of the other sign.", "notes": [], "host_crystal": {"space_group": "P6_3mc", "a_b_c_Å": {"HSE06": [3.249, 3.249, 5.221], "DD-r²SCAN": [3.226, 3.226, 5.176], "r²SCAN": [3.236, 3.236, 5.211]}, "volume_per_atom_Å3": {"HSE06": 11.94, "DD-r²SCAN": 11.66, "r²SCAN": 11.81}, "bulk_modulus_GPa": {"HSE06": 145, "DD-r²SCAN": 158, "r²SCAN": 150}, "elastic_constants_in_HSE06_GPa": {"C11": 213, "C12": 121, "C13": 105, "C33": 219, "C44": 43, "C66": 46}, "band_gap_eV": {"HSE06": 2.52, "DD-r²SCAN": 3.41, "r²SCAN": 1.26}, "gap_under_pressure_meV_per_GPa": {"HSE06": 16.1, "DD-r²SCAN": 15.4, "r²SCAN": 10.3}, "dipole_to_add_per_unit_charge_for_the_conduction_band_in_HSE06_eV": [1.6, 1.6, 3.6, 0.0, 0.0, 0.0]}, "states": [{"charge": 1, "net_spin_μB": 4, "structure_in_HSE06": {"point_group_within_0.04_Å": "m", "in_words": "One Co has 4 O at 1.86 to 1.89 Å, and lies on a site of Zn, which in the perfect crystal has 4 neighbours at a mean 1.98 Å. The largest moments, in μB, are 3.13 on Co, 0.19 on O, 0.18 on O and 0.18 on O.", "nearest_atoms_Å": ["Co 0.00 0.00 0.00", "O 0.00 -1.78 -0.55", "O 1.53 0.92 -0.59", "O -1.53 0.92 -0.59", "O 0.00 -0.01 1.89"]}, "Bader_charges_and_volumes_in_HSE06": "Co +1.69 e and 9.3 Å³; the perfect host's O -1.31 e and 13.4 Å³; the perfect host's Zn +1.31 e and 10.4 Å³", "elastic_dipole_eV": {"HSE06": [0.8, 1.7, 0.0, -0.2, 0.0, 0.0], "DD-r²SCAN": [1.0, 2.0, 0.2, -0.3, 0.0, 0.0], "r²SCAN": [1.1, 1.9, 0.5, -0.2, 0.0, 0.0]}, "relaxation_volume_Å3": {"HSE06": 0.9, "DD-r²SCAN": 1.1, "r²SCAN": 1.2}, "relaxation_volume_with_the_Fermi_level_at_the_conduction_band_Å3": {"HSE06": 3.5, "DD-r²SCAN": 3.5, "r²SCAN": 2.9}, "slopes_of_the_formation_energy": {"meV_per_%_of_biaxial_strain": {"(0 0 1)": {"HSE06": -25, "DD-r²SCAN": -28, "r²SCAN": -25}}, "meV_per_%_of_strain_under_uniaxial_stress": {"[1 0 0]": {"HSE06": -1, "DD-r²SCAN": -1, "r²SCAN": 0}, "[1 1 0], [0 1 0]": {"HSE06": -10, "DD-r²SCAN": -11, "r²SCAN": -10}}}}, {"charge": 0, "net_spin_μB": 3, "structure_in_HSE06": {"point_group_within_0.04_Å": "3m", "in_words": "One Co has 4 O at 1.98 to 2.00 Å, and lies on a site of Zn, which in the perfect crystal has 4 neighbours at a mean 1.98 Å. The largest moments, in μB, are 2.69 on Co.", "nearest_atoms_Å": ["Co 0.00 0.00 0.00", "O 0.00 1.88 -0.62", "O -1.63 -0.94 -0.62", "O 1.63 -0.94 -0.62", "O 0.00 0.00 2.00"]}, "Bader_charges_and_volumes_in_HSE06": "Co +1.33 e and 10.9 Å³", "elastic_dipole_eV": {"HSE06": [0.2, 0.2, 0.1, 0.0, 0.0, 0.0], "DD-r²SCAN": [0.5, 0.5, 0.3, 0.0, 0.0, 0.0], "r²SCAN": [0.0, 0.0, 0.0, 0.0, 0.0, 0.0]}, "relaxation_volume_Å3": {"HSE06": 0.2, "DD-r²SCAN": 0.5, "r²SCAN": 0.0}, "slopes_of_the_formation_energy": {"meV_per_%_of_biaxial_strain": {"(0 0 1)": {"HSE06": -3, "DD-r²SCAN": -7, "r²SCAN": 0}}, "meV_per_%_of_strain_under_uniaxial_stress": {"[1 0 0], [1 1 0], [0 1 0]": {"HSE06": -1, "DD-r²SCAN": -2, "r²SCAN": 0}}}}], "levels": [{"transition": "(+1/0)", "above_the_valence_band_eV": {"HSE06": 1.1, "DD-r²SCAN": 1.44, "r²SCAN": 0.58}, "growth_of_its_distance_from_the_valence_band_meV_per_GPa": {"HSE06": -4, "DD-r²SCAN": -4, "r²SCAN": -8}, "growth_of_its_distance_from_the_conduction_band_meV_per_GPa": {"HSE06": 21, "DD-r²SCAN": 19, "r²SCAN": 18}}], "agreement_of_the_methods": "Each of the defect's volumes and slopes has 3 methods. Of the 6 that aren't close to zero, they agree on every sign, and their range is a median 16% of the largest size. They agree on the order of the charges' volumes.", "series_in_HSE06": {"hydrostatic_pressure": {"volume_change_%": [-1.5, 0.0, 1.5], "pressure_GPa": [2.25, 0.0, -2.1], "band_gap_eV": [2.559, 2.524, 2.489], "charge_+1": {"change_in_formation_energy_meV": [12, 0, -12], "the_same_at_the_conduction_band_meV": [47, 0, -47], "mean_distance_from_Co_to_its_4_nearest_O_Å": [1.871, 1.877, 1.884]}, "charge_0": {"change_in_formation_energy_meV": [3, 0, -3], "mean_distance_from_Co_to_its_4_nearest_O_Å": [1.975, 1.985, 1.995]}, "(+1/0)_above_the_valence_band_eV": [1.086, 1.096, 1.105]}, "biaxial_strain_on_(0 0 1)": {"strain_%": [-2.0, -1.0, 0.0, 1.0, 2.0], "stress_GPa": [-4.88, -2.39, 0.0, 2.27, 4.43], "volume_change_per_unit_strain": 1.04, "band_gap_eV": [2.508, 2.519, 2.524, 2.523, 2.516], "rise_of_the_valence_top_beyond_its_mean_slope_meV": [2, 1, 0, 1, 3], "charge_+1": {"change_in_formation_energy_meV": [47, 24, 0, -26, -55], "the_same_at_the_conduction_band_meV": [31, 19, 0, -28, -63], "mean_distance_from_Co_to_its_4_nearest_O_Å": [1.868, 1.873, 1.877, 1.883, 1.888]}, "charge_0": {"change_in_formation_energy_meV": [5, 3, 0, -3, -8], "mean_distance_from_Co_to_its_4_nearest_O_Å": [1.971, 1.978, 1.985, 1.993, 2.001]}, "(+1/0)_above_the_valence_band_eV": [1.053, 1.074, 1.096, 1.119, 1.143]}, "uniaxial_stress_along_[1 0 0]_unless_another_is_named": {"strain_%": [-1.0, 0.0, 1.0], "stress_GPa": [-1.33, 0.0, 1.3], "volume_change_per_unit_strain": 0.29, "band_gap_eV": [2.506, 2.524, 2.507], "rise_of_the_valence_top_beyond_its_mean_slope_meV": [17, 0, 16], "charge_+1": {"direction": ["[1 0 0]", null, "[1 1 0]"], "change_in_formation_energy_meV": [18, 0, 6], "the_same_at_the_conduction_band_meV": [0, 0, -11], "mean_distance_from_Co_to_its_4_nearest_O_Å": [1.876, 1.877, 1.879]}, "charge_0": {"change_in_formation_energy_meV": [1, 0, -1], "mean_distance_from_Co_to_its_4_nearest_O_Å": [1.983, 1.985, 1.987]}, "(+1/0)_above_the_valence_band_eV": [1.078, 1.096, 1.089]}}, "run_times": ["HSE06 relaxation and search for lower states of the perfect supercell, in the DFT code (300 atoms): 42 s on one H200.", "HSE06 relaxation and search for lower states, in the DFT code, 2 runs (300 atoms): 1,241 to 2,253 s each on 32 vCPUs (AMD EPYC, Intel Xeon).", "HSE06 relaxations and searches for lower states under strain of the perfect supercell, in the DFT code, 4 runs (300 atoms): 83 to 149 s each on one H200.", "HSE06 relaxations and searches for lower states under strain, in the DFT code, 2 runs (300 atoms): 349 to 773 s each on one H100.", "DD-r²SCAN relaxation and search for lower states of the perfect supercell, in the DFT code (300 atoms): 66 s on one H200.", "DD-r²SCAN relaxation and search for lower states, in the DFT code, 2 runs (300 atoms): 85 to 125 s each on one H100.", "r²SCAN relaxation and search for lower states of the perfect supercell, in the DFT code (300 atoms): 86 s on 32 vCPUs (AMD EPYC).", "r²SCAN relaxation and search for lower states, in the DFT code, 2 runs (300 atoms): 204 to 456 s each on 32 vCPUs (AMD EPYC)."]}